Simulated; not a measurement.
{"material": "I4₁/a BaWO₄(001) on Pm-3m LaAlO₃(110)", "family": "junctions of semiconductors and insulators", "design": {"substrate": "LaAlO3 Pm-3m", "film": "BaWO4", "fit": 1}, "method": "One abrupt interface between two stoichiometric slabs in vacuum, at 0 K, with the film strained to the substrate. Indices are on the axes of each space group's standard setting. Each crystal was relaxed beforehand in r²SCAN+rVV10 in VASP. The learned potential PET-MAD ranked its faces and endings, and with D3 chose the arrangement, and but for magnetic metals and some other magnets set the film's thinning and inner displacements and each slab's far face, which DFT holds as they are. r²SCAN+rVV10 in our DFT code (PAW, 480 eV, dipole correction) relaxed up to 6 Å on each side of the interface, and the same atoms of each slab alone, for up to three pairs of endings. The values are those of the pair with the highest work of separation less the cost of its two cuts, which is the potential's less what the bare slabs gain in DFT. Band edges are those of the unstrained bulk crystals in HSE06, plus any spin–orbit shift from r²SCAN in VASP, lined up by the atoms' potentials in each slab's middle, and followed to the interface along any field there.", "check_against_measurements": {"summary": "The valence offsets were compared with published measurements on 103 pairs, whatever face was measured, and the conduction offsets on 40, many of them derived from measured gaps. They were 0.91 and 0.93 eV off (root mean square). Half of the valence offsets were within 0.38 eV, but 19 missed by over 1 eV, and the worst by 3.9 eV. Sorted afterwards, those with a face that is said to be made neutral by a partly filled plane, or with a warning of a field, did no better than predicting no change, and those with a gap of over 6 eV were about 1.2 eV off. The work and the dipole are unchecked. About a fifth of the library was added after this comparison: most of its magnets, ordered alloys and semimetals, every crystal of over 24 atoms, and those with Pr, Nd or a noble gas.", "properties": {"valence offset": {"bar": "missed, with a mean error in a change of 0.92 eV, against a bar of 0.35 and 1.76 for predicting no change", "least_change_taken_as_resolved": "0.95 eV"}, "conduction offset": {"bar": "missed, with a mean error in a change of 0.70 eV, against a bar of 0.35 and 1.42 for predicting no change", "least_change_taken_as_resolved": "0.95 eV"}}}, "known_limit": "Our DFT code often warns that a k-mesh, which is shifted off Γ, lacks the crystal's symmetry. For 107 bulk crystals with that warning, the HSE06 gaps were within 0.1 eV of VASP's. Its effect on the slabs is untested.", "warnings": ["Nothing tests how far the two crystals would react in time, or whether this interface could be grown. Other faces, endings or oxygen contents can give very different values."], "caution": "Some of these results are doubtful; see the notes after them.", "substrate": {"formula": "LaAlO3", "space_group": "Pm-3m", "lattice_lengths_A": [3.775, 3.775, 3.775], "face": "(110)", "cells_in_the_ending": 1, "outer_planes_before_relaxing": "O, LaAlO at 1.3 Å, O₂ at 2.7 Å (the cut goes through a plane of O₂, and leaves it partly filled, with O)", "on_the_relaxed_bare_face": "each element's outermost atom lies at a depth of 0.0 Å for O, 0.9 Å for La and 1.1 Å for Al", "hse06_gap_eV": 4.87, "r2scan_rvv10_gap_without_spin_orbit_coupling_eV": 4.0, "spin_orbit_coupling_included": true, "bare_ionisation_energy_eV": 7.39, "bare_electron_affinity_eV": 2.52}, "film": {"formula": "BaWO4", "space_group": "I4_1/a", "lattice_lengths_A": [5.609, 5.609, 12.56], "face": "(001)", "cells_in_the_ending": 1, "outer_planes_before_relaxing": "O₂, BaW at 1.0 Å, O₂ at 2.0 Å", "on_the_relaxed_bare_face": "each element's outermost atom lies at a depth of 0.0 Å for O, 0.9 Å for Ba and 1.0 Å for W", "note": "The lattice lengths are the unstrained crystal's, and the bare levels the strained film's.", "hse06_gap_eV": 6.22, "r2scan_rvv10_gap_without_spin_orbit_coupling_eV": 5.19, "spin_orbit_coupling_included": true, "bare_ionisation_energy_eV": 8.01, "bare_electron_affinity_eV": 1.79}, "fit": "2 cells of BaWO₄(001) on 3 of LaAlO₃(110), with [100] along [1-10], in 60.5 Å² and 177 atoms; the film is strained by +0.9% and −4.8% in the plane and +2.2% along its normal", "values": {"valence_offset_eV": -1.92, "conduction_offset_eV": -0.58, "work_of_separation_J_per_m2": 0.89, "shortest_distance_across_A": 1.96, "interface_dipole_eV": -1.31, "alignment": "staggered (type II), with the lower conduction edge in BaWO₄ and the higher valence edge in LaAlO₃"}, "standard_errors": {}, "definitions": {"valence_offset_eV": "The film's valence edge less the substrate's.", "conduction_offset_eV": "The film's conduction edge less the substrate's.", "work_of_separation_J_per_m2": "The energy to part the interface into two relaxed slabs, with the film still strained.", "shortest_distance_across_A": "The shortest distance between an atom of the substrate and one of the film.", "interface_dipole_eV": "How far joining raises the film's levels against the substrate's, from where a common vacuum level puts them."}, "search": ["the learned potential PET-MAD, with D3's dispersion, relaxed 32 placings, and has a work of separation of 1.05 J/m² for this one", "LaAlO₃ ends, before relaxing and in one cell of its face, in O, LaAlO at 1.3 Å, O₂ at 2.7 Å (the cut goes through a plane of O₂, and leaves it partly filled, with O)", "BaWO₄ ends, before relaxing and in one cell of its face, in O₂, BaW at 1.0 Å, O₂ at 2.0 Å"], "other_endings": [], "bonding": "shortest distance across 1.96 Å (O–Al, the film's atom first); contacts within 1.17 times their covalent radii and 0.7 Å of both atoms' shortest: O–Al 3.3 per nm² at 1.96–1.98 Å, Ba–O 5.0 per nm² at 2.46–2.75 Å, O–La 1.7 per nm² at 2.65 Å", "structure": {"cell_A": [[0.0, 5.338, 0.0], [-11.325, 0.0, 0.0], [0.0, 0.0, 51.2]], "symbols": "O La Al O O O La Al O O O La Al O O O La Al O O O La Al O O O La Al O O O La Al O O O La Al O O O La Al O O O La Al O O O La Al O O O La Al O O O La Al O O O La Al O O O La Al O O O La Al O O O La Al O O O La Al O O O La Al O O O La Al O O O La Al O O O O Ba W O O O O Ba W O O O O Ba W O O O O Ba W O O O O Ba W O O O O Ba W O O O O Ba W O O O O Ba W O O O O Ba W O O O O Ba W O O O O Ba W O O O O Ba W O O", "substrate_atoms": 105, "positions_from_the_learned_potential_A": [[-5.66, 4.32, 6.82], [-7.55, 5.28, 7.78], [-5.66, 2.82, 7.89], [-7.55, 2.53, 7.72], [-5.66, 1.28, 9.03], [-5.66, 3.9, 9.34], [-7.55, 2.65, 10.53], [-5.66, 0.0, 10.5], [-7.55, 0.02, 10.5], [-5.66, 4.06, 11.91], [-5.66, 1.38, 11.79], [-7.55, 0.0, 13.18], [-5.66, 2.67, 13.18], [-7.55, 2.67, 13.18], [-5.66, 1.33, 14.51], [-5.66, 4.0, 14.51], [-7.55, 2.67, 15.85], [-5.66, 0.0, 15.85], [-7.55, 0.0, 15.85], [-5.66, 4.0, 17.18], [-5.66, 1.33, 17.18], [-7.55, 0.0, 18.52], [-5.66, 2.67, 18.52], [-7.55, 2.67, 18.52], [-5.67, 1.35, 19.86], [-5.66, 4.04, 19.79], [-7.56, 2.67, 21.21], [-5.65, 0.0, 21.17], [-7.56, 5.32, 21.2], [-5.6, 3.94, 22.38], [-5.64, 1.29, 22.55], [-7.56, 0.02, 23.78], [-5.69, 2.76, 23.83], [-7.55, 2.64, 23.66], [-5.82, 4.23, 24.93], [-1.89, 4.32, 6.82], [-3.77, 5.28, 7.78], [-1.89, 2.82, 7.89], [-3.77, 2.53, 7.72], [-1.89, 1.28, 9.03], [-1.89, 3.9, 9.34], [-3.78, 2.65, 10.53], [-1.89, 0.0, 10.5], [-3.77, 0.02, 10.5], [-1.89, 4.06, 11.91], [-1.89, 1.38, 11.79], [-3.77, 0.0, 13.18], [-1.89, 2.67, 13.18], [-3.77, 2.67, 13.18], [-1.89, 1.33, 14.51], [-1.89, 4.0, 14.51], [-3.77, 2.67, 15.85], [-1.89, 0.0, 15.85], [-3.77, 0.0, 15.85], [-1.89, 4.0, 17.18], [-1.89, 1.33, 17.18], [-3.77, 0.0, 18.52], [-1.89, 2.67, 18.52], [-3.77, 2.67, 18.52], [-1.89, 1.41, 19.91], [-1.89, 4.1, 19.74], [-3.8, 2.65, 21.18], [-1.88, 5.33, 21.17], [-3.76, 0.02, 21.17], [-1.83, 3.87, 22.3], [-1.86, 1.19, 22.72], [-3.88, 5.26, 23.88], [-1.89, 2.79, 23.72], [-3.74, 2.6, 23.8], [-1.98, 4.19, 24.89], [-9.44, 4.32, 6.82], [-11.32, 5.28, 7.78], [-9.44, 2.82, 7.89], [-11.32, 2.53, 7.72], [-9.44, 1.28, 9.03], [-9.44, 3.9, 9.34], [-0.0, 2.65, 10.53], [-9.44, 0.0, 10.5], [-11.32, 0.02, 10.5], [-9.44, 4.06, 11.91], [-9.44, 1.38, 11.79], [0.0, 0.0, 13.18], [-9.44, 2.67, 13.18], [0.0, 2.67, 13.18], [-9.44, 1.33, 14.51], [-9.44, 4.0, 14.51], [0.0, 2.67, 15.85], [-9.44, 0.0, 15.85], [0.0, 0.0, 15.85], [-9.44, 4.0, 17.18], [-9.44, 1.33, 17.18], [0.0, 0.0, 18.52], [-9.44, 2.67, 18.52], [0.0, 2.67, 18.52], [-9.41, 1.35, 19.87], [-9.44, 4.03, 19.81], [-11.29, 2.64, 21.19], [-9.46, 5.33, 21.19], [-0.01, 0.04, 21.12], [-9.53, 3.94, 22.43], [-9.5, 1.28, 22.62], [-11.31, 5.25, 23.91], [-9.41, 2.78, 23.91], [-0.03, 2.59, 23.98], [-9.3, 4.28, 25.01], [-9.57, 4.99, 44.38], [-11.1, 2.55, 44.38], [-1.83, 1.09, 43.46], [-10.33, 3.76, 43.36], [-8.99, 2.99, 42.43], [-0.33, 4.52, 42.42], [-0.3, 1.79, 41.25], [-9.04, 0.38, 41.24], [-1.83, 3.75, 40.26], [-10.33, 1.09, 40.24], [-11.07, 5.15, 39.23], [-9.6, 2.36, 39.23], [-1.1, 2.36, 38.08], [-8.23, 5.15, 38.09], [-10.33, 3.75, 37.04], [-1.83, 1.09, 37.07], [-0.54, 0.43, 36.04], [-8.79, 1.74, 36.05], [-8.79, 4.4, 34.85], [-0.55, 3.1, 34.85], [-10.33, 1.09, 33.85], [-1.84, 3.76, 33.82], [-8.23, 2.48, 32.81], [-1.1, 5.03, 32.82], [-9.6, 5.03, 31.66], [-11.06, 2.48, 31.67], [-1.82, 1.07, 30.73], [-10.31, 3.76, 30.66], [-8.95, 3.14, 29.71], [-0.32, 4.46, 29.68], [-10.66, 2.8, 27.56], [-9.16, 0.43, 28.15], [-1.87, 3.79, 27.36], [-10.16, 1.25, 26.92], [-0.33, 0.43, 26.47], [-9.14, 1.6, 25.46], [-3.9, 4.99, 44.38], [-5.44, 2.55, 44.38], [-7.49, 1.09, 43.46], [-4.66, 3.76, 43.36], [-3.33, 2.99, 42.43], [-5.99, 4.52, 42.42], [-5.96, 1.79, 41.25], [-3.38, 0.38, 41.24], [-7.5, 3.75, 40.26], [-4.67, 1.09, 40.24], [-5.4, 5.15, 39.23], [-3.93, 2.36, 39.23], [-6.77, 2.36, 38.08], [-2.57, 5.15, 38.09], [-4.67, 3.75, 37.04], [-7.5, 1.09, 37.07], [-6.21, 0.43, 36.04], [-3.13, 1.74, 36.05], [-3.13, 4.4, 34.85], [-6.21, 3.1, 34.85], [-4.67, 1.09, 33.85], [-7.5, 3.76, 33.82], [-2.57, 2.48, 32.81], [-6.76, 5.03, 32.82], [-3.93, 5.03, 31.66], [-5.4, 2.48, 31.67], [-7.51, 1.05, 30.58], [-4.64, 3.73, 30.68], [-3.3, 3.05, 29.71], [-5.95, 4.32, 29.64], [-6.31, 1.22, 28.03], [-3.39, 0.76, 27.18], [-7.56, 3.88, 27.18], [-4.93, 1.62, 26.97], [-5.6, 1.49, 25.29], [-4.61, 3.31, 27.22]], "relaxed_positions_A": [[-5.66, 4.32, 6.82], [-7.55, 5.28, 7.78], [-5.66, 2.82, 7.89], [-7.55, 2.53, 7.72], [-5.66, 1.28, 9.03], [-5.66, 3.9, 9.34], [-7.55, 2.65, 10.53], [-5.66, 0.0, 10.5], [-7.55, 0.02, 10.5], [-5.66, 4.06, 11.91], [-5.66, 1.38, 11.79], [-7.55, 0.0, 13.18], [-5.66, 2.67, 13.18], [-7.55, 2.67, 13.18], [-5.66, 1.33, 14.51], [-5.66, 4.0, 14.51], [-7.55, 2.67, 15.85], [-5.66, 0.0, 15.85], [-7.55, 0.0, 15.85], [-5.66, 4.0, 17.18], [-5.66, 1.33, 17.18], [-7.55, 0.0, 18.52], [-5.66, 2.67, 18.52], [-7.55, 2.67, 18.52], [-5.68, 1.36, 19.89], [-5.66, 4.04, 19.82], [-7.56, 2.67, 21.21], [-5.65, 0.0, 21.19], [-7.56, 5.32, 21.24], [-5.6, 3.95, 22.42], [-5.65, 1.29, 22.59], [-7.56, 0.04, 23.81], [-5.68, 2.76, 23.87], [-7.55, 2.64, 23.72], [-5.83, 4.23, 24.98], [-1.89, 4.32, 6.82], [-3.77, 5.28, 7.78], [-1.89, 2.82, 7.89], [-3.77, 2.53, 7.72], [-1.89, 1.28, 9.03], [-1.89, 3.9, 9.34], [-3.78, 2.65, 10.53], [-1.89, 0.0, 10.5], [-3.77, 0.02, 10.5], [-1.89, 4.06, 11.91], [-1.89, 1.38, 11.79], [-3.77, 0.0, 13.18], [-1.89, 2.67, 13.18], [-3.77, 2.67, 13.18], [-1.89, 1.33, 14.51], [-1.89, 4.0, 14.51], [-3.77, 2.67, 15.85], [-1.89, 0.0, 15.85], [-3.77, 0.0, 15.85], [-1.89, 4.0, 17.18], [-1.89, 1.33, 17.18], [-3.77, 0.0, 18.52], [-1.89, 2.67, 18.52], [-3.77, 2.67, 18.52], [-1.89, 1.41, 19.93], [-1.9, 4.09, 19.76], [-3.79, 2.65, 21.18], [-1.88, 5.34, 21.18], [-3.76, 0.02, 21.21], [-1.82, 3.88, 22.32], [-1.85, 1.2, 22.74], [-3.87, 5.27, 23.88], [-1.89, 2.79, 23.74], [-3.74, 2.6, 23.84], [-1.98, 4.21, 24.91], [-9.44, 4.32, 6.82], [-11.32, 5.28, 7.78], [-9.44, 2.82, 7.89], [-11.32, 2.53, 7.72], [-9.44, 1.28, 9.03], [-9.44, 3.9, 9.34], [-0.0, 2.65, 10.53], [-9.44, 0.0, 10.5], [-11.32, 0.02, 10.5], [-9.44, 4.06, 11.91], [-9.44, 1.38, 11.79], [0.0, 0.0, 13.18], [-9.44, 2.67, 13.18], [0.0, 2.67, 13.18], [-9.44, 1.33, 14.51], [-9.44, 4.0, 14.51], [0.0, 2.67, 15.85], [-9.44, 0.0, 15.85], [0.0, 0.0, 15.85], [-9.44, 4.0, 17.18], [-9.44, 1.33, 17.18], [0.0, 0.0, 18.52], [-9.44, 2.67, 18.52], [0.0, 2.67, 18.52], [-9.41, 1.36, 19.89], [-9.44, 4.03, 19.84], [-11.29, 2.64, 21.18], [-9.46, 5.34, 21.21], [-0.01, 0.04, 21.15], [-9.54, 3.95, 22.48], [-9.51, 1.29, 22.66], [-11.31, 5.27, 23.91], [-9.42, 2.79, 23.95], [-0.03, 2.58, 24.04], [-9.3, 4.29, 25.08], [-9.58, 4.97, 44.36], [-11.12, 2.53, 44.37], [-1.85, 1.07, 43.45], [-10.34, 3.74, 43.35], [-9.01, 2.97, 42.42], [-0.35, 4.5, 42.4], [-0.31, 1.77, 41.23], [-9.06, 0.36, 41.23], [-1.85, 3.74, 40.25], [-10.35, 1.07, 40.23], [-11.08, 5.14, 39.21], [-9.61, 2.35, 39.22], [-1.12, 2.35, 38.07], [-8.25, 5.13, 38.07], [-10.35, 3.74, 37.03], [-1.85, 1.07, 37.06], [-0.56, 0.41, 36.03], [-8.81, 1.72, 36.03], [-8.81, 4.39, 34.84], [-0.56, 3.08, 34.84], [-10.35, 1.07, 33.84], [-1.85, 3.74, 33.81], [-8.25, 2.47, 32.79], [-1.12, 5.02, 32.8], [-9.61, 5.02, 31.65], [-11.08, 2.46, 31.66], [-1.83, 1.05, 30.66], [-10.32, 3.74, 30.64], [-8.94, 3.11, 29.72], [-0.31, 4.46, 29.67], [-10.7, 2.68, 27.69], [-9.12, 0.35, 28.19], [-1.86, 3.74, 27.32], [-10.13, 1.18, 26.98], [-0.3, 0.35, 26.51], [-9.13, 1.62, 25.53], [-3.92, 4.97, 44.36], [-5.45, 2.53, 44.37], [-7.51, 1.07, 43.45], [-4.68, 3.74, 43.35], [-3.35, 2.97, 42.42], [-6.01, 4.5, 42.4], [-5.98, 1.77, 41.23], [-3.39, 0.36, 41.23], [-7.51, 3.74, 40.25], [-4.68, 1.07, 40.23], [-5.42, 5.14, 39.21], [-3.95, 2.35, 39.22], [-6.78, 2.35, 38.07], [-2.58, 5.13, 38.07], [-4.68, 3.74, 37.03], [-7.51, 1.07, 37.06], [-6.22, 0.41, 36.03], [-3.15, 1.72, 36.03], [-3.15, 4.39, 34.84], [-6.23, 3.08, 34.84], [-4.68, 1.07, 33.84], [-7.52, 3.74, 33.81], [-2.59, 2.47, 32.79], [-6.78, 5.02, 32.8], [-3.95, 5.02, 31.65], [-5.42, 2.46, 31.66], [-7.52, 1.01, 30.51], [-4.66, 3.71, 30.66], [-3.31, 3.02, 29.71], [-5.95, 4.3, 29.61], [-6.28, 1.27, 28.09], [-3.35, 0.77, 27.32], [-7.54, 3.82, 27.1], [-4.9, 1.62, 27.02], [-5.57, 1.48, 25.34], [-4.58, 3.31, 27.23]], "largest_force_eV_per_A": 0.065}, "notes_on_the_results": {"warnings": ["LaAlO₃'s bare levels, and so the dipole, are those of its partly filled plane, and may be far from a real surface's. So may the line-up, where the crystals hardly bond.", "The joined cell has rearranged, moving an atom of O in BaWO₄ by 2.0 Å, and another search could end elsewhere."]}, "run_times": ["structure search with the learned potential PET-MAD and D3 (177 atoms): 541 s on 16 vCPUs (AMD EPYC).", "r²SCAN+rVV10 potentials and edges of a bulk crystal in our DFT code, 2 runs (5 to 12 atoms): 4 to 6 s each on 16 vCPUs (AMD EPYC).", "HSE06 band edges of a bulk crystal in our DFT code, 2 runs (5 to 12 atoms): 5 to 25 s each on 16 vCPUs (AMD EPYC, Intel Xeon).", "r²SCAN+rVV10 relaxation of a slab in our DFT code, 3 runs (72 to 177 atoms): 85 to 784 s each on 16 vCPUs (AMD EPYC).", "r²SCAN+rVV10 single point of a slab in our DFT code, 3 runs (72 to 177 atoms): 51 to 152 s each on 16 vCPUs (AMD EPYC, Intel Xeon)."]}